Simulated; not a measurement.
{"material": "Pm-3n V₃Sb(110) on Pm-3m PbTiO₃(110)", "family": "metals on semiconductors and insulators", "design": {"substrate": "PbTiO3 Pm-3m", "film": "V3Sb", "fit": 1}, "method": "One abrupt interface between two stoichiometric slabs in vacuum, at 0 K, with the film strained to the substrate. Indices are on the axes of each space group's standard setting. Each crystal was relaxed beforehand in r²SCAN+rVV10 in VASP. The learned potential PET-MAD ranked its faces and endings, and with D3 chose the arrangement, and but for magnetic metals and some other magnets set the film's thinning and inner displacements and each slab's far face, which DFT holds as they are. r²SCAN+rVV10 in our DFT code (PAW, 480 eV, dipole correction) relaxed up to 6 Å on each side of the interface, and the same atoms of each slab alone, for up to three pairs of endings. The values are those of the pair with the highest work of separation less the cost of its two cuts, which is the potential's less what the bare slabs gain in DFT. Band edges are those of the unstrained bulk crystals in HSE06, plus any spin–orbit shift from r²SCAN in VASP, lined up by the atoms' potentials in each slab's middle, and followed to the interface along any field there.", "check_against_measurements": {"summary": "The barriers were compared with published measurements on 249 pairs, whatever face was measured and with a pair's two barriers related by its measured gap, and were 0.45 eV off for electrons and 0.53 for holes (root mean square), with the largest misses on wide gaps. Their differences between two substrates under one metal beat predicting none, though for electrons only narrowly without the gaps of over 5 eV, but those between two metals on one substrate didn't: they were 0.44 eV off against 0.38, though 70% of those measured at 0.2 eV or more had the right sign. The works were compared with those of 62 pairs, mostly from liquid drops on ceramics or glass and then raised by 28% (the median by which the solid metals' calculated surface energies exceed their liquids' measured surface tensions), and were 0.76 J/m² too high on average, most of all on nitrides, SiC and diamond, and their differences were worse than predicting none (1.04 against 0.54 J/m²). The dipole is unchecked. Where two metals' barriers were calculated to differ by 0.65 eV or more, the measured difference was typically a third of that, so a ranking of metals is the calculation's, and may not hold in real contacts. The 25 electron barriers that were calculated at 0.6 eV or less, with 1.5 eV or more for holes, were 0.5 eV too low on average. About a fifth of the library was added after this comparison: most of its magnets, ordered alloys and semimetals, every crystal of over 24 atoms, and those with Pr, Nd or a noble gas. Eleven electron barriers with those metals, seven of them Cr's, were then 0.77 eV off, or 0.43 without Cr on BN, which was 2.2 eV too low. Three more were stopped unfinished.", "properties": {"electron barrier": {"bar": "missed, with an error in a change of substrate of 0.63 eV, against a bar of 0.40 and 1.31 for predicting no change", "least_change_taken_as_resolved": "0.65 eV"}, "hole barrier": {"bar": "missed, with an error in a change of substrate of 0.80 eV, against a bar of 0.40 and 1.71 for predicting no change", "least_change_taken_as_resolved": "0.8 eV"}}, "failed": {"a barrier's change between two metals on one substrate": "an error of 0.44 eV, against a bar of 0.40 and 0.38 for predicting no change", "work of separation": "an error in a change of 1.04 J/m², against a bar of 0.45 and 0.54 for predicting no change"}}, "known_limit": "Against measurements of liquid metals on crystals with a gap, this method's works of separation did worse than predicting no change. They are those of ideal, clean faces, and can be many times the measured ones, above all on diamond, SiC and nitrides.", "warnings": ["Nothing tests how far the two crystals would react in time, or whether this interface could be grown. Other faces, endings or oxygen contents can give very different values."], "caution": "Some of these results are doubtful; see the notes after them.", "substrate": {"formula": "PbTiO3", "space_group": "Pm-3m", "lattice_lengths_A": [3.93, 3.93, 3.93], "face": "(110)", "cells_in_the_ending": 1, "outer_planes_before_relaxing": "O, PbTiO at 1.4 Å, O₂ at 2.8 Å (the cut goes through a plane of O₂, and leaves it partly filled, with O)", "on_the_relaxed_bare_face": "each element's outermost atom lies at a depth of 0.0 Å for Pb, 0.4 Å for O and 1.8 Å for Ti", "hse06_gap_eV": 2.71, "r2scan_rvv10_gap_without_spin_orbit_coupling_eV": 1.91, "spin_orbit_coupling_included": true, "bare_ionisation_energy_eV": 5.5, "bare_electron_affinity_eV": 2.79}, "film": {"formula": "V3Sb", "space_group": "Pm-3n", "lattice_lengths_A": [4.899, 4.899, 4.899], "face": "(110)", "cells_in_the_ending": 1, "outer_planes_before_relaxing": "V₂, V₂ at 0.9 Å, V₂ at 1.7 Å, Sb₂ at 2.6 Å", "on_the_relaxed_bare_face": "each element's outermost atom lies at a depth of 0.0 Å for V and 2.6 Å for Sb", "note": "The lattice lengths are the unstrained crystal's, and the bare levels the strained film's.", "bare_work_function_eV": 3.85}, "fit": "2 cells of V₃Sb(110) on 3 of PbTiO₃(110), with [1-10] along [1-11], in 65.5 Å² and 169 atoms; the film is strained by −1.8% and −1.8% in the plane and +1.4% along its normal", "values": {"electron_barrier_eV": 0.33, "hole_barrier_eV": 2.37, "work_of_separation_J_per_m2": 3.5, "shortest_distance_across_A": 1.85, "interface_dipole_eV": 0.73}, "standard_errors": {"electron_barrier_eV": 0.2, "hole_barrier_eV": 0.2, "interface_dipole_eV": 0.2}, "definitions": {"electron_barrier_eV": "The substrate's conduction edge less the Fermi level.", "hole_barrier_eV": "The Fermi level less the substrate's valence edge.", "work_of_separation_J_per_m2": "The energy to part the interface into two relaxed slabs, with the film still strained.", "shortest_distance_across_A": "The shortest distance between an atom of the substrate and one of the film.", "interface_dipole_eV": "How far joining raises the film's levels against the substrate's, from where a common vacuum level puts them.", "standard_errors": "Rough allowances for tied endings, a field in a slab, charge in r²SCAN's bands or a semimetal's gap on the k-mesh. They aren't statistical, and leave out the method's own error."}, "search": ["the learned potential PET-MAD, with D3's dispersion, relaxed 32 placings of 3 pairs of endings, and has a work of separation of 3.77 J/m² for this one", "PbTiO₃ ends, before relaxing and in one cell of its face, in O, PbTiO at 1.4 Å, O₂ at 2.8 Å (the cut goes through a plane of O₂, and leaves it partly filled, with O)", "V₃Sb ends, before relaxing and in one cell of its face, in V₂, V₂ at 0.9 Å, V₂ at 1.7 Å, Sb₂ at 2.6 Å"], "other_endings": [], "bonding": "shortest distance across 1.85 Å (V–O, the film's atom first); contacts within 1.17 times their covalent radii and 0.7 Å of both atoms' shortest: V–O 19.8 per nm² at 1.85–2.21 Å, V–Pb 7.6 per nm² at 2.69–3.06 Å", "structure": {"cell_A": [[3.93, 5.557, 0.0], [-7.859, 5.557, 0.0], [0.0, 0.0, 48.0]], "symbols": "O Pb Ti O O O Pb Ti O O O Pb Ti O O O Pb Ti O O O Pb Ti O O O Pb Ti O O O Pb Ti O O O Pb Ti O O O Pb Ti O O O Pb Ti O O O Pb Ti O O O Pb Ti O O O Pb Ti O O O Pb Ti O O O Pb Ti O O O Pb Ti O O O Pb Ti O O O Pb Ti O O O Pb Ti O O O Pb Ti O O O Pb Ti O O Sb Sb V V V V V V Sb Sb V V V V V V Sb Sb V V V V V V Sb Sb V V V V V V Sb Sb V V V V V V Sb Sb V V V V V V Sb Sb V V V V V V Sb Sb V V V V V V", "substrate_atoms": 105, "positions_from_the_learned_potential_A": [[-1.95, 9.39, 7.04], [-3.91, 4.95, 7.5], [-1.95, 8.39, 8.67], [-3.92, 8.41, 8.49], [-1.96, 6.78, 9.65], [-1.97, 9.64, 9.94], [-3.88, 8.59, 11.36], [-1.88, 5.71, 11.15], [-3.94, 5.51, 11.29], [-5.89, 4.17, 12.61], [-1.96, 6.95, 12.61], [-3.93, 5.56, 13.99], [-1.96, 8.34, 13.99], [-3.93, 8.34, 13.99], [-1.96, 6.95, 15.38], [-1.96, 9.73, 15.38], [-3.93, 8.34, 16.77], [-1.96, 5.56, 16.77], [-3.93, 5.56, 16.77], [-1.96, 9.73, 18.16], [-1.96, 6.95, 18.16], [-3.93, 5.56, 19.55], [-1.96, 8.34, 19.55], [-3.93, 8.34, 19.55], [-1.94, 6.88, 20.91], [-1.92, 9.64, 21.0], [-4.0, 8.47, 22.13], [-2.06, 5.65, 22.42], [-3.88, 5.54, 22.29], [-5.74, 4.23, 23.74], [-1.89, 7.09, 23.63], [-4.59, 6.03, 26.53], [-2.19, 8.43, 24.85], [-3.98, 8.41, 25.06], [-1.11, 9.07, 26.39], [1.98, 3.83, 7.04], [-3.91, 10.51, 7.5], [1.98, 2.84, 8.67], [0.01, 2.86, 8.49], [-5.89, 6.78, 9.65], [1.96, 4.08, 9.94], [0.04, 3.03, 11.36], [-5.81, 5.71, 11.15], [-3.94, 11.07, 11.29], [1.96, 4.17, 12.61], [-5.89, 6.95, 12.61], [0.0, 0.0, 13.99], [-5.89, 8.34, 13.99], [0.0, 2.78, 13.99], [-5.89, 6.95, 15.38], [1.96, 4.17, 15.38], [0.0, 2.78, 16.77], [-5.89, 5.56, 16.77], [0.0, 0.0, 16.77], [1.96, 4.17, 18.16], [-5.89, 6.95, 18.16], [0.0, 0.0, 19.55], [-5.89, 8.34, 19.55], [0.0, 2.78, 19.55], [-5.89, 6.89, 20.93], [1.97, 4.07, 21.01], [-0.03, 2.96, 22.11], [-6.02, 5.66, 22.43], [-3.9, 10.98, 22.27], [1.84, 4.21, 23.82], [-6.03, 7.05, 23.7], [-4.11, 10.8, 26.76], [1.95, 2.84, 24.92], [0.09, 2.75, 25.66], [-5.77, 8.48, 27.12], [-1.95, 3.83, 7.04], [0.02, 4.95, 7.5], [-1.95, 2.84, 8.67], [-3.92, 2.86, 8.49], [1.97, 6.78, 9.65], [-1.97, 4.08, 9.94], [-3.88, 3.03, 11.36], [2.05, 5.71, 11.15], [-0.01, 5.51, 11.29], [-1.96, 4.17, 12.61], [1.96, 6.95, 12.61], [0.0, 5.56, 13.99], [-1.96, 2.78, 13.99], [-0.0, 8.34, 13.99], [-1.96, 1.39, 15.38], [-1.96, 4.17, 15.38], [-0.0, 8.34, 16.77], [1.96, 5.56, 16.77], [0.0, 5.56, 16.77], [-1.96, 4.17, 18.16], [1.96, 6.95, 18.16], [0.0, 5.56, 19.55], [-1.96, 2.78, 19.55], [-0.0, 8.34, 19.55], [2.02, 6.87, 20.91], [-1.94, 4.09, 21.01], [-4.02, 2.98, 22.2], [1.87, 5.64, 22.38], [0.04, 5.52, 22.25], [-1.92, 4.19, 23.88], [-1.81, 1.42, 23.68], [-1.12, 6.16, 26.46], [-1.63, 2.72, 24.9], [-2.84, 2.26, 26.22], [-1.39, 3.2, 27.93], [-0.81, 7.36, 40.96], [-4.77, 5.94, 40.96], [-3.24, 8.09, 40.01], [-2.33, 5.22, 40.01], [-4.76, 3.87, 39.13], [-6.72, 5.26, 39.13], [-4.24, 6.68, 38.36], [-1.34, 6.63, 38.36], [-2.79, 4.57, 37.41], [-2.79, 8.73, 37.41], [-5.24, 5.27, 36.54], [-0.33, 8.04, 36.54], [-2.79, 6.65, 35.69], [-4.75, 8.04, 35.69], [-2.3, 9.42, 34.83], [-3.28, 3.88, 34.83], [-0.82, 7.35, 33.93], [-4.75, 5.96, 33.93], [-3.28, 8.04, 33.06], [-2.3, 5.26, 33.04], [-4.77, 3.87, 32.23], [-6.71, 5.31, 32.17], [-4.28, 6.64, 31.31], [-1.35, 6.6, 31.34], [-2.89, 4.51, 30.47], [-2.76, 8.75, 30.5], [-5.3, 5.27, 29.42], [-0.38, 7.98, 29.37], [-2.8, 6.59, 28.83], [-4.62, 8.11, 28.7], [-2.16, 8.99, 27.9], [-3.34, 3.61, 27.6], [3.12, 4.58, 40.96], [-0.84, 3.16, 40.96], [0.68, 5.31, 40.01], [1.6, 2.44, 40.01], [-0.83, 1.09, 39.13], [-2.79, 2.48, 39.13], [-0.32, 3.9, 38.36], [2.59, 3.85, 38.36], [1.14, 1.79, 37.41], [1.14, 5.96, 37.41], [-1.31, 2.49, 36.54], [3.6, 5.26, 36.54], [1.14, 3.87, 35.69], [-0.83, 5.26, 35.69], [1.63, 6.65, 34.83], [0.65, 1.1, 34.83], [3.11, 4.57, 33.93], [-0.82, 3.18, 33.93], [0.65, 5.27, 33.07], [1.63, 2.48, 33.03], [-0.79, 1.1, 32.18], [-2.79, 2.47, 32.22], [-0.36, 3.88, 31.36], [2.66, 3.93, 31.32], [1.19, 1.88, 30.37], [1.1, 5.96, 30.49], [-1.36, 2.42, 29.7], [3.65, 5.35, 29.58], [1.56, 4.18, 28.59], [-0.77, 4.9, 28.8], [1.52, 6.77, 27.86], [0.31, 2.37, 27.64]], "relaxed_positions_A": [[-1.95, 9.39, 7.04], [-3.91, 4.95, 7.5], [-1.95, 8.39, 8.67], [-3.92, 8.41, 8.49], [-1.96, 6.78, 9.65], [-1.97, 9.64, 9.94], [-3.88, 8.59, 11.36], [-1.88, 5.71, 11.15], [-3.94, 5.51, 11.29], [-5.89, 4.17, 12.61], [-1.96, 6.95, 12.61], [-3.93, 5.56, 13.99], [-1.96, 8.34, 13.99], [-3.93, 8.34, 13.99], [-1.96, 6.95, 15.38], [-1.96, 9.73, 15.38], [-3.93, 8.34, 16.77], [-1.96, 5.56, 16.77], [-3.93, 5.56, 16.77], [-1.96, 9.73, 18.16], [-1.96, 6.95, 18.16], [-3.93, 5.56, 19.55], [-1.96, 8.34, 19.55], [-3.93, 8.34, 19.55], [-1.94, 6.88, 20.88], [-1.91, 9.64, 20.99], [-3.99, 8.42, 22.16], [-2.05, 5.63, 22.41], [-3.88, 5.55, 22.27], [-5.72, 4.21, 23.74], [-1.9, 7.08, 23.59], [-4.55, 6.01, 26.5], [-2.18, 8.41, 24.86], [-3.98, 8.38, 25.0], [-1.06, 9.05, 26.37], [1.98, 3.83, 7.04], [-3.91, 10.51, 7.5], [1.98, 2.84, 8.67], [0.01, 2.86, 8.49], [-5.89, 6.78, 9.65], [1.96, 4.08, 9.94], [0.04, 3.03, 11.36], [-5.81, 5.71, 11.15], [-3.94, 11.07, 11.29], [1.96, 4.17, 12.61], [-5.89, 6.95, 12.61], [0.0, 0.0, 13.99], [-5.89, 8.34, 13.99], [0.0, 2.78, 13.99], [-5.89, 6.95, 15.38], [1.96, 4.17, 15.38], [0.0, 2.78, 16.77], [-5.89, 5.56, 16.77], [0.0, 0.0, 16.77], [1.96, 4.17, 18.16], [-5.89, 6.95, 18.16], [0.0, 0.0, 19.55], [-5.89, 8.34, 19.55], [0.0, 2.78, 19.55], [-5.89, 6.91, 20.92], [1.97, 4.09, 20.99], [-0.03, 2.91, 22.1], [-6.01, 5.63, 22.43], [-3.89, 10.97, 22.26], [1.85, 4.19, 23.78], [-6.04, 7.05, 23.7], [-4.04, 10.79, 26.81], [1.96, 2.84, 24.92], [0.09, 2.78, 25.62], [-5.76, 8.47, 27.09], [-1.95, 3.83, 7.04], [0.02, 4.95, 7.5], [-1.95, 2.84, 8.67], [-3.92, 2.86, 8.49], [1.97, 6.78, 9.65], [-1.97, 4.08, 9.94], [-3.88, 3.03, 11.36], [2.05, 5.71, 11.15], [-0.01, 5.51, 11.29], [-1.96, 4.17, 12.61], [1.96, 6.95, 12.61], [0.0, 5.56, 13.99], [-1.96, 2.78, 13.99], [0.0, 8.34, 13.99], [-1.96, 1.39, 15.38], [-1.96, 4.17, 15.38], [0.0, 8.34, 16.77], [1.96, 5.56, 16.77], [0.0, 5.56, 16.77], [-1.96, 4.17, 18.16], [1.96, 6.95, 18.16], [0.0, 5.56, 19.55], [-1.96, 2.78, 19.55], [0.0, 8.34, 19.55], [2.03, 6.88, 20.91], [-1.94, 4.09, 20.99], [-4.02, 2.96, 22.21], [1.86, 5.61, 22.37], [0.04, 5.53, 22.24], [-1.94, 4.18, 23.87], [-1.79, 1.41, 23.67], [-1.12, 6.16, 26.44], [-1.63, 2.71, 24.88], [-2.84, 2.21, 26.2], [-1.4, 3.17, 27.9], [-0.83, 7.39, 41.0], [-4.79, 5.97, 41.0], [-3.27, 8.12, 40.05], [-2.36, 5.25, 40.05], [-4.78, 3.9, 39.17], [-6.74, 5.29, 39.17], [-4.27, 6.71, 38.4], [-1.36, 6.66, 38.4], [-2.81, 4.6, 37.45], [-2.82, 8.77, 37.45], [-5.27, 5.3, 36.58], [-0.36, 8.07, 36.58], [-2.81, 6.68, 35.72], [-4.78, 8.07, 35.72], [-2.33, 9.46, 34.87], [-3.3, 3.91, 34.87], [-0.85, 7.38, 33.97], [-4.78, 5.99, 33.97], [-3.31, 8.06, 33.05], [-2.32, 5.3, 33.04], [-4.78, 3.9, 32.25], [-6.74, 5.33, 32.21], [-4.29, 6.69, 31.32], [-1.38, 6.61, 31.35], [-2.93, 4.53, 30.44], [-2.76, 8.8, 30.51], [-5.36, 5.33, 29.37], [-0.4, 7.97, 29.37], [-2.84, 6.65, 28.82], [-4.65, 8.09, 28.72], [-2.11, 8.98, 27.89], [-3.32, 3.56, 27.55], [3.09, 4.61, 41.0], [-0.86, 3.19, 41.0], [0.66, 5.34, 40.05], [1.57, 2.47, 40.05], [-0.85, 1.13, 39.17], [-2.81, 2.52, 39.17], [-0.34, 3.93, 38.4], [2.57, 3.88, 38.4], [1.12, 1.82, 37.45], [1.11, 5.99, 37.45], [-1.34, 2.52, 36.58], [3.57, 5.29, 36.58], [1.12, 3.9, 35.72], [-0.85, 5.3, 35.72], [1.6, 6.68, 34.87], [0.63, 1.13, 34.87], [3.08, 4.6, 33.97], [-0.85, 3.21, 33.97], [0.62, 5.29, 33.08], [1.61, 2.52, 33.04], [-0.82, 1.14, 32.2], [-2.81, 2.51, 32.23], [-0.39, 3.91, 31.38], [2.65, 3.93, 31.34], [1.15, 1.92, 30.39], [1.1, 5.98, 30.51], [-1.39, 2.44, 29.68], [3.63, 5.38, 29.6], [1.56, 4.18, 28.6], [-0.76, 4.92, 28.8], [1.54, 6.76, 27.84], [0.31, 2.38, 27.6]], "largest_force_eV_per_A": 0.051}, "notes_on_the_results": {"warnings": ["PbTiO₃'s bare levels, and so the dipole, are those of its partly filled plane, and may be far from a real surface's. So may the line-up, where the crystals hardly bond.", "The Fermi level has reached r²SCAN's own conduction band, whose carriers hold it back, so the barriers are less sure. The edges are read just behind the relaxed atoms.", "The joined cell has rearranged, moving an atom of Pb in PbTiO₃ by 1.8 Å and an atom of V in V₃Sb by 1.3 Å, and another search could end elsewhere.", "The crystals have begun to react or mix, and the values include that. These atoms have lost at least half of their shortest bonds to their own crystal, and are bonded to the other: 1 Pb of PbTiO₃ (from O to V) and 2 O of PbTiO₃ (from Ti to V).", "Alone, the slab of PbTiO₃ has rearranged, moving an atom of Pb by 2.1 Å. Its bare levels are that slab's, and the work is measured against it."]}, "run_times": ["structure search with the learned potential PET-MAD and D3 (169 atoms): 650 s on 16 vCPUs (AMD EPYC).", "r²SCAN+rVV10 potentials and edges of a bulk crystal in our DFT code (5 atoms): 7 s on 16 vCPUs (AMD EPYC).", "HSE06 band edges of a bulk crystal in our DFT code (5 atoms): 5 s on 16 vCPUs (AMD EPYC).", "r²SCAN+rVV10 relaxation of a slab in our DFT code, 3 runs (64 to 169 atoms): 140 to 657 s each on 16 vCPUs (Intel Xeon).", "r²SCAN+rVV10 single point of a slab in our DFT code (169 atoms): 404 s on 60 vCPUs (Intel Xeon).", "r²SCAN+rVV10 single point of a slab in our DFT code, 2 runs (64 to 105 atoms): 260 to 425 s each on 16 vCPUs (Intel Xeon)."]}